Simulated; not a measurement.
{"material": "F-43m CdS(111)A on P-3m1 GeSb₄Te₇(0001)", "family": "junctions of semiconductors and insulators", "design": {"substrate": "GeSb4Te7", "film": "CdS F-43m", "fit": 1}, "method": "Our DFT code. r²SCAN+rVV10 with PAW at 480 eV and a dipole correction, on two stoichiometric slabs that meet at one interface, in vacuum. A metal's slab is about 12 Å thick, and another's about 18 to 22 Å, or less in the densest crystals. The learned potential PET-MAD, with D3, thins the strained film, relaxes each slab's far face, and searches the placings of a few stored endings. It moves a magnetic metal, and some other magnets, only as a whole, and those thin as a usual metal does. For up to three pairs of endings, DFT then relaxes up to 6 Å on each side of the interface, with the rest of the film rigid, and the same atoms of each slab alone. The values are those of the pair with the highest work of separation less the cost of its two cuts, which is the potential's less what the bare slabs gain in DFT. Band edges are the unstrained bulk crystals' in HSE06, plus spin–orbit shifts from r²SCAN in VASP where an element is as heavy as Cu (in a magnet, only with Se, Br, Te or I). They are lined up by the atoms' potentials in each slab's middle, and followed to the interface along any field there. Where a metal's carriers enter r²SCAN's own bands, they are read just behind the relaxed atoms. The crystals were relaxed once beforehand in VASP's r²SCAN+rVV10, and PET-MAD ranked their faces.", "check_against_measurements": {"summary": "The valence offsets were compared with published measurements on 103 pairs, whatever face was measured, and the conduction offsets on 40, many of them derived from measured gaps. They were 0.91 and 0.93 eV off (root mean square). Half of the valence offsets were within 0.38 eV, but 19 missed by over 1 eV, and the worst by 3.9 eV. Sorted afterwards, those with a face that is said to be made neutral by a partly filled plane, or with a warning of a field, did no better than predicting no change, and those with a gap of over 6 eV were about 1.2 eV off. The work and the dipole are unchecked. About a fifth of the library was added after this comparison: most of its magnets, ordered alloys and semimetals, every crystal of over 24 atoms, and those with Pr, Nd or a noble gas.", "properties": {"valence offset": {"bar": "missed, with a mean error in a change of 0.92 eV, against a bar of 0.35 and 1.76 for predicting no change", "least_change_taken_as_resolved": "0.95 eV"}, "conduction offset": {"bar": "missed, with a mean error in a change of 0.70 eV, against a bar of 0.35 and 1.42 for predicting no change", "least_change_taken_as_resolved": "0.95 eV"}}}, "known_limit": "Our DFT code often warns that a k-mesh, which is shifted off Γ, lacks the crystal's symmetry. For 107 bulk crystals with that warning, the HSE06 gaps were within 0.1 eV of VASP's. Its effect on the slabs is untested.", "no_result": "The band edges of bulk GeSb₄Te₇ couldn't be calculated, so no DFT was run on the interface. The electrons did not reach self-consistency.", "run_times": ["structure search with the learned potential PET-MAD and D3 (104 atoms): 256 s on 16 vCPUs (AMD EPYC).", "r²SCAN+rVV10 potentials and edges of a bulk crystal in our DFT code, 2 runs (2 to 12 atoms): 13 to 17 s each on 16 vCPUs (AMD EPYC, Intel Xeon).", "HSE06 band edges of a bulk crystal in our DFT code, 2 runs (2 to 12 atoms): 7 to 36 s each on 16 vCPUs (AMD EPYC, Intel Xeon)."]}